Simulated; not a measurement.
{"formula": "La3PtGa10", "space_group": "Pmmm", "property": "orbital make-up of the electronic states", "method": {"name": "r²SCAN, with Löwdin's projections of the states", "program": "our DFT code", "known_error": "In our tests on 61 crystals, our DFT code and VASP agreed within 0.05 eV on a centre and 1 point on a share nine times in ten, but another choice of orbitals often changes a share by 10 to 60% of itself, and typically moves a centre by 0.1 eV, or by 0.3 for an early metal's d and 0.7 for a metal's p."}, "notes": ["Our DFT code projects the states on free atoms' orbitals, made orthogonal by Löwdin's method, and our own script averages over energy, so counts and shares are approximate.", "A shell's centre is the mean energy of the middle 80% of its filled states, over all its element's atoms, and its marks are the means around their 10% and 90% points. Its count includes its share of the bonds, so a formally empty shell has one too.", "Energies are from the Fermi level, and states are counted down to −12 eV, or −17 for La 5d, Ga 4s and Ga 4p. A shell may have gaps between its marks, so its centre is a mean and needn't be a level. Weight in a distant band can pull a mark far out, and the centre too.", "Densities of states are of both spins, and are converged to about 5%, except beside narrow peaks and in dips. Those at the Fermi level are averaged over about 0.1 eV, so beside a steep edge they take in its tail.", "The rest of the states lies in shells that aren't named, such as most elements' outer s, or in no orbital, as between the atoms. Most metals' empty p shells aren't projected on, so their neighbours' counts and shares take in part of that weight.", "The d shell of La is wide enough to take in part of the neighbours' states, so its weight in the filled states and at the Fermi level can be too high.", "The f shell of La is empty in the free atom, so its count is mixed in from other states, and its weight in the filled states and at the Fermi level depends much on the projection.", "These states are calculated without spin–orbit coupling, which would split Pt 5d."], "values": {"filled_shells": {"La 5d": {"electrons_per_atom": 2.1, "centre_eV": -2.23, "lower_mark_eV": -7.1, "upper_mark_eV": -0.4}, "La 4f": {"electrons_per_atom": 0.1, "centre_eV": -1.57, "lower_mark_eV": -4.9, "upper_mark_eV": -0.2}, "Pt 5d": {"electrons_per_atom": 8.9, "centre_eV": -4.24, "lower_mark_eV": -6.1, "upper_mark_eV": -2.4}, "Ga 4s": {"electrons_per_atom": 1.0, "centre_eV": -6.87, "lower_mark_eV": -9.5, "upper_mark_eV": -3.0}, "Ga 4p": {"electrons_per_atom": 2.1, "centre_eV": -3.13, "lower_mark_eV": -7.8, "upper_mark_eV": -0.7}}, "states_at_the_fermi_level_per_eV_per_atom": 0.3, "mean_states_per_eV_per_atom_in_ranges_from_the_fermi_level": {"−1.5 to 0 eV": 0.48, "−0.3 to 0 eV": 0.28, "0 to 0.3 eV": 0.3, "0 to 1.5 eV": 0.36}, "shares_at_the_fermi_level_percent": {"Ga 4p": 43, "La 5d": 38, "Ga 4s": 8, "La 4f": 6, "Pt 5d": 2, "the rest": 3}, "states_at_the_fermi_level_per_eV_per_atom_of_its_element": {"La 5d": 0.53, "La 4f": 0.08, "Pt 5d": 0.084, "Ga 4s": 0.031, "Ga 4p": 0.18}}, "structure": {"cell": {"a": 4.342, "b": 4.412, "c": 15.353}, "sites": [["La", "1a", 0, 0, 0], ["La", "2s", 0.5, 0, 0.2527], ["Pt", "1d", 0.5, 0, 0.5], ["Ga", "2q", 0, 0, 0.4114], ["Ga", "2r", 0, 0.5, 0.1571], ["Ga", "2r", 0, 0.5, 0.316], ["Ga", "2t", 0.5, 0.5, 0.0806], ["Ga", "2t", 0.5, 0.5, 0.4122]], "relaxed_in": "r²SCAN", "starting_structure": "a guess, made by putting other elements into another crystal's structure, and relaxing or resizing it with learned potentials"}, "ground_state": {"method": "r²SCAN", "program": "our DFT code", "energy_above_hull_meV_per_atom": 0, "magnetic_order": "none"}, "notes_on_the_results": {"notes": ["Within 1.5 eV of the Fermi level the density of states, per eV and atom and averaged over about 0.1 eV, is highest (0.67) at the upper end of that range. Within 1.5 eV of the Fermi level it is lowest (0.23) at +0.40 eV."]}, "run_times": {"this_property": ["Our DFT code, r²SCAN single point with density of states (14 atoms, 192 k-points, 1,125-point k-mesh for the density of states): 43 s on 16 vCPUs (AMD EPYC)."]}}